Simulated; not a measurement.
{"material": "Aea2 Si₂CN₄(100) on Fm-3m HfO₂(110)", "family": "junctions of semiconductors and insulators", "design": {"substrate": "HfO2 Fm-3m", "film": "Si2CN4", "fit": 1}, "method": "One abrupt interface between two stoichiometric slabs in vacuum, at 0 K, with the film strained to the substrate. Indices are on the axes of each space group's standard setting. Each crystal was relaxed beforehand in r²SCAN+rVV10 in VASP. The learned potential PET-MAD ranked its faces and endings, and with D3 chose the arrangement, and but for magnetic metals and some other magnets set the film's thinning and inner displacements and each slab's far face, which DFT holds as they are. r²SCAN+rVV10 in our DFT code (PAW, 480 eV, dipole correction) relaxed up to 6 Å on each side of the interface, and the same atoms of each slab alone, for up to three pairs of endings. The values are those of the pair with the highest work of separation less the cost of its two cuts, which is the potential's less what the bare slabs gain in DFT. Band edges are those of the unstrained bulk crystals in HSE06, plus any spin–orbit shift from r²SCAN in VASP, lined up by the atoms' potentials in each slab's middle, and followed to the interface along any field there.", "check_against_measurements": {"summary": "The valence offsets were compared with published measurements on 103 pairs, whatever face was measured, and the conduction offsets on 40, many of them derived from measured gaps. They were 0.91 and 0.93 eV off (root mean square). Half of the valence offsets were within 0.38 eV, but 19 missed by over 1 eV, and the worst by 3.9 eV. Sorted afterwards, those with a face that is said to be made neutral by a partly filled plane, or with a warning of a field, did no better than predicting no change, and those with a gap of over 6 eV were about 1.2 eV off. The work and the dipole are unchecked. About a fifth of the library was added after this comparison: most of its magnets, ordered alloys and semimetals, every crystal of over 24 atoms, and those with Pr, Nd or a noble gas.", "properties": {"valence offset": {"bar": "missed, with a mean error in a change of 0.92 eV, against a bar of 0.35 and 1.76 for predicting no change", "least_change_taken_as_resolved": "0.95 eV"}, "conduction offset": {"bar": "missed, with a mean error in a change of 0.70 eV, against a bar of 0.35 and 1.42 for predicting no change", "least_change_taken_as_resolved": "0.95 eV"}}}, "known_limit": "Our DFT code often warns that a k-mesh, which is shifted off Γ, lacks the crystal's symmetry. For 107 bulk crystals with that warning, the HSE06 gaps were within 0.1 eV of VASP's. Its effect on the slabs is untested.", "warnings": ["Nothing tests whether the two crystals would react, or whether this interface could be grown. Other faces, endings or oxygen contents can give very different values."], "substrate": {"formula": "HfO2", "space_group": "Fm-3m", "lattice_lengths_A": [5.038, 5.038, 5.038], "face": "(110)", "cells_in_the_ending": 1, "outer_planes_before_relaxing": "HfO₂, HfO₂ at 1.8 Å", "hse06_gap_eV": 5.43, "r2scan_rvv10_gap_without_spin_orbit_coupling_eV": 4.29, "spin_orbit_coupling_included": true, "bare_ionisation_energy_eV": 6.62, "bare_electron_affinity_eV": 1.19}, "film": {"formula": "Si2CN4", "space_group": "Aea2", "lattice_lengths_A": [5.447, 13.937, 4.835], "face": "(100)", "cells_in_the_ending": 1, "outer_planes_before_relaxing": "SiN, CN₂ at 0.7 Å, SiN at 1.3 Å, SiN at 2.8 Å", "note": "The lattice lengths are the unstrained crystal's, and the bare levels the strained film's.", "hse06_gap_eV": 5.77, "r2scan_rvv10_gap_without_spin_orbit_coupling_eV": 4.9, "spin_orbit_coupling_included": false, "bare_ionisation_energy_eV": 7.87, "bare_electron_affinity_eV": 2.1}, "fit": "2 cells of Si₂CN₄(100) on 4 of HfO₂(110), with [001] along [001], in 71.8 Å² and 230 atoms; the film is strained by +4.2% and +2.2% in the plane and −2.1% along its normal", "values": {"valence_offset_eV": 0.74, "conduction_offset_eV": 1.08, "work_of_separation_J_per_m2": 1.97, "shortest_distance_across_A": 1.63, "interface_dipole_eV": 2.0, "alignment": "staggered (type II), with the lower conduction edge in HfO₂ and the higher valence edge in Si₂CN₄"}, "standard_errors": {}, "definitions": {"valence_offset_eV": "The film's valence edge less the substrate's.", "conduction_offset_eV": "The film's conduction edge less the substrate's.", "work_of_separation_J_per_m2": "The energy to part the interface into two relaxed slabs, with the film still strained.", "shortest_distance_across_A": "The shortest distance between an atom of the substrate and one of the film.", "interface_dipole_eV": "How far joining raises the film's levels against the substrate's, from where a common vacuum level puts them."}, "search": ["the learned potential PET-MAD, with D3's dispersion, relaxed 32 placings, and has a work of separation of 2.03 J/m² for this one", "HfO₂ ends, before relaxing and in one cell of its face, in HfO₂, HfO₂ at 1.8 Å", "Si₂CN₄ ends, before relaxing and in one cell of its face, in SiN, CN₂ at 0.7 Å, SiN at 1.3 Å, SiN at 2.8 Å"], "other_endings": [], "bonding": "shortest distance across 1.63 Å (Si–O, the film's atom first); contacts within 1.17 times their covalent radii and 0.7 Å of both atoms' shortest: Si–O 2.8 per nm² at 1.63–1.64 Å, N–Hf 4.2 per nm² at 2.12–2.38 Å", "structure": {"cell_A": [[0.0, 5.038, 0.0], [-14.249, 0.0, 0.0], [0.0, 0.0, 50.4]], "symbols": "Hf O O Hf O O Hf O O Hf O O Hf O O Hf O O Hf O O Hf O O Hf O O Hf O O Hf O O Hf O O Hf O O Hf O O Hf O O Hf O O Hf O O Hf O O Hf O O Hf O O Hf O O Hf O O Hf O O Hf O O Hf O O Hf O O Hf O O Hf O O Hf O O Hf O O Hf O O Hf O O Hf O O Hf O O Hf O O Hf O O Hf O O Hf O O Hf O O Hf O O Hf O O Hf O O Hf O O Hf O O N Si N C N Si N N Si N C N Si N N Si N C N Si N N Si N C N Si N N Si N C N Si N N Si N C N Si N N Si N C N Si N N Si N C N Si N N Si N C N Si N N Si N C N Si N N Si N C N Si N N Si N C N Si N N Si N C N Si N N Si N C N Si N", "substrate_atoms": 132, "positions_from_the_learned_potential_A": [[-7.12, 5.03, 6.88], [-8.91, 1.21, 6.62], [-8.91, 3.82, 6.62], [-8.9, 2.52, 8.27], [-7.12, 3.76, 8.44], [-10.69, 1.26, 8.45], [-10.69, 0.0, 10.3], [-8.91, 1.26, 10.23], [-8.91, 3.78, 10.23], [-8.91, 2.52, 12.01], [-10.69, 3.78, 12.01], [-7.12, 1.26, 12.01], [-10.69, 0.0, 13.79], [-8.91, 1.26, 13.79], [-8.91, 3.78, 13.79], [-8.91, 2.52, 15.57], [-10.69, 3.78, 15.57], [-10.69, 1.26, 15.57], [-10.69, 0.0, 17.36], [-8.91, 1.26, 17.36], [-8.91, 3.78, 17.36], [-8.91, 2.52, 19.14], [-10.69, 3.78, 19.14], [-10.69, 1.26, 19.14], [-10.66, 4.99, 20.92], [-8.82, 1.17, 20.9], [-9.01, 3.68, 21.03], [-8.76, 2.38, 22.87], [-11.01, 3.87, 22.86], [-10.51, 1.31, 22.67], [-10.55, 0.06, 24.38], [-8.8, 1.08, 24.6], [-8.98, 3.67, 24.43], [-3.56, 5.03, 6.88], [-5.34, 1.21, 6.62], [-5.34, 3.82, 6.62], [-5.34, 2.52, 8.27], [-3.56, 3.76, 8.44], [-7.12, 1.26, 8.45], [-7.13, 0.0, 10.3], [-5.34, 1.26, 10.23], [-5.34, 3.78, 10.23], [-5.34, 2.52, 12.01], [-7.12, 3.78, 12.01], [-3.56, 1.26, 12.01], [-7.12, 0.0, 13.79], [-5.34, 1.26, 13.79], [-5.34, 3.78, 13.79], [-5.34, 2.52, 15.57], [-7.12, 3.78, 15.57], [-7.12, 1.26, 15.57], [-7.12, 0.0, 17.36], [-5.34, 1.26, 17.36], [-5.34, 3.78, 17.36], [-5.34, 2.52, 19.14], [-7.12, 3.78, 19.14], [-7.12, 1.26, 19.14], [-7.12, 0.02, 20.9], [-5.37, 1.26, 20.85], [-5.32, 3.78, 20.93], [-5.34, 2.6, 22.6], [-7.14, 3.76, 22.68], [-6.98, 1.23, 22.81], [-7.14, 4.74, 24.53], [-5.7, 1.14, 25.23], [-5.21, 3.82, 24.27], [-14.25, 5.03, 6.88], [-1.78, 1.21, 6.62], [-1.78, 3.82, 6.62], [-1.78, 2.52, 8.27], [-14.25, 3.76, 8.44], [-3.56, 1.26, 8.45], [-3.56, 0.0, 10.3], [-1.78, 1.26, 10.23], [-1.78, 3.78, 10.23], [-1.78, 2.52, 12.01], [-3.56, 3.78, 12.01], [-0.0, 1.26, 12.01], [-3.56, 0.0, 13.79], [-1.78, 1.26, 13.79], [-1.78, 3.78, 13.79], [-1.78, 2.52, 15.57], [-3.56, 3.78, 15.57], [-3.56, 1.26, 15.57], [-3.56, 0.0, 17.36], [-1.78, 1.26, 17.36], [-1.78, 3.78, 17.36], [-1.78, 2.52, 19.14], [-3.56, 3.78, 19.14], [-3.56, 1.26, 19.14], [-3.51, 0.05, 20.87], [-1.95, 1.45, 21.01], [-1.71, 3.95, 20.86], [-1.7, 2.59, 22.84], [-3.44, 3.74, 22.6], [-3.86, 1.18, 22.82], [-3.52, 4.96, 24.31], [-1.9, 1.32, 24.44], [-1.83, 3.89, 24.55], [-10.69, 5.03, 6.88], [-12.47, 1.21, 6.62], [-12.47, 3.82, 6.62], [-12.47, 2.52, 8.27], [-10.69, 3.76, 8.44], [-14.25, 1.26, 8.45], [-0.0, 0.0, 10.3], [-12.47, 1.26, 10.23], [-12.47, 3.78, 10.23], [-12.47, 2.52, 12.01], [0.0, 3.78, 12.01], [-10.69, 1.26, 12.01], [0.0, 0.0, 13.79], [-12.47, 1.26, 13.79], [-12.47, 3.78, 13.79], [-12.47, 2.52, 15.57], [0.0, 3.78, 15.57], [0.0, 1.26, 15.57], [0.0, 0.0, 17.36], [-12.47, 1.26, 17.36], [-12.47, 3.78, 17.36], [-12.47, 2.52, 19.14], [0.0, 3.78, 19.14], [0.0, 1.26, 19.14], [-14.19, 5.0, 20.9], [-12.43, 1.3, 20.99], [-12.48, 3.82, 20.85], [-12.48, 2.4, 22.75], [-14.18, 3.76, 22.76], [-0.07, 1.26, 22.65], [-0.14, 0.15, 24.43], [-12.38, 1.04, 24.24], [-13.08, 3.63, 25.12], [-6.8, 1.01, 43.78], [-7.24, 4.6, 43.23], [-8.81, 4.03, 43.22], [-10.03, 4.18, 43.14], [-4.09, 1.74, 43.06], [-5.8, 1.81, 42.71], [-6.13, 3.53, 42.46], [-6.01, 1.0, 41.13], [-5.6, 4.34, 40.97], [-3.92, 4.14, 40.68], [-9.86, 1.66, 40.48], [-8.66, 1.66, 40.28], [-6.98, 1.82, 39.94], [-6.58, 3.52, 39.77], [-6.57, 1.0, 38.46], [-6.96, 4.34, 38.28], [-8.64, 4.29, 37.93], [-9.84, 4.16, 37.77], [-3.9, 1.46, 37.61], [-5.56, 1.79, 37.27], [-5.96, 3.5, 37.11], [-5.96, 0.98, 35.78], [-5.56, 4.31, 35.61], [-3.9, 3.98, 35.27], [-9.84, 1.64, 35.11], [-8.64, 1.77, 34.95], [-6.96, 1.82, 34.6], [-6.57, 3.52, 34.43], [-6.57, 1.0, 33.12], [-6.96, 4.34, 32.94], [-8.64, 4.29, 32.6], [-9.84, 4.16, 32.43], [-3.9, 1.46, 32.28], [-5.56, 1.79, 31.94], [-5.96, 3.5, 31.77], [-5.98, 1.01, 30.44], [-5.59, 4.35, 30.28], [-3.94, 4.14, 29.9], [-9.88, 1.67, 29.82], [-8.67, 1.72, 29.79], [-7.02, 1.86, 29.31], [-6.64, 3.56, 29.13], [-6.75, 1.06, 27.78], [-7.22, 4.41, 27.72], [-9.01, 4.4, 27.77], [-10.09, 4.47, 27.26], [-4.19, 2.27, 27.06], [-5.86, 2.07, 26.57], [-6.74, 3.55, 26.36], [-13.92, 3.53, 43.78], [-0.11, 2.08, 43.23], [-1.68, 1.51, 43.22], [-2.9, 1.67, 43.14], [-11.21, 4.25, 43.06], [-12.92, 4.33, 42.71], [-13.25, 1.01, 42.46], [-13.14, 3.52, 41.13], [-12.72, 1.82, 40.97], [-11.05, 1.62, 40.68], [-2.73, 4.18, 40.48], [-1.54, 4.18, 40.28], [-14.1, 4.34, 39.94], [-13.7, 1.0, 39.77], [-13.69, 3.52, 38.46], [-14.08, 1.82, 38.28], [-1.52, 1.77, 37.93], [-2.71, 1.64, 37.77], [-11.03, 3.98, 37.61], [-12.69, 4.31, 37.27], [-13.08, 0.98, 37.11], [-13.09, 3.5, 35.78], [-12.69, 1.8, 35.61], [-11.03, 1.46, 35.27], [-2.71, 4.16, 35.11], [-1.52, 4.28, 34.95], [-14.08, 4.34, 34.6], [-13.69, 1.0, 34.43], [-13.69, 3.52, 33.12], [-14.08, 1.82, 32.94], [-1.52, 1.77, 32.6], [-2.71, 1.64, 32.43], [-11.03, 3.98, 32.28], [-12.69, 4.31, 31.94], [-13.08, 0.98, 31.77], [-13.1, 3.47, 30.46], [-12.74, 1.77, 30.25], [-11.08, 1.56, 29.85], [-2.73, 4.15, 29.79], [-1.53, 4.1, 29.68], [-14.12, 4.25, 29.29], [-13.77, 0.92, 29.12], [-13.71, 3.33, 27.84], [-0.12, 1.7, 27.67], [-1.87, 1.84, 27.64], [-3.02, 2.05, 27.34], [-11.16, 4.58, 26.62], [-12.96, 4.27, 26.6], [-13.89, 0.67, 26.43]], "relaxed_positions_A": [[-7.12, 5.03, 6.88], [-8.91, 1.21, 6.62], [-8.91, 3.82, 6.62], [-8.9, 2.52, 8.27], [-7.12, 3.76, 8.44], [-10.69, 1.26, 8.45], [-10.69, 0.0, 10.3], [-8.91, 1.26, 10.23], [-8.91, 3.78, 10.23], [-8.91, 2.52, 12.01], [-10.69, 3.78, 12.01], [-7.12, 1.26, 12.01], [-10.69, 0.0, 13.79], [-8.91, 1.26, 13.79], [-8.91, 3.78, 13.79], [-8.91, 2.52, 15.57], [-10.69, 3.78, 15.57], [-10.69, 1.26, 15.57], [-10.69, 0.0, 17.36], [-8.91, 1.26, 17.36], [-8.91, 3.78, 17.36], [-8.91, 2.52, 19.14], [-10.69, 3.78, 19.14], [-10.69, 1.26, 19.14], [-10.67, 5.0, 20.93], [-8.83, 1.19, 20.9], [-8.99, 3.7, 21.03], [-8.76, 2.37, 22.88], [-11.01, 3.87, 22.85], [-10.52, 1.32, 22.67], [-10.56, 0.05, 24.39], [-8.82, 1.08, 24.59], [-8.99, 3.68, 24.43], [-3.56, 5.03, 6.88], [-5.34, 1.21, 6.62], [-5.34, 3.82, 6.62], [-5.34, 2.52, 8.27], [-3.56, 3.76, 8.44], [-7.12, 1.26, 8.45], [-7.13, 0.0, 10.3], [-5.34, 1.26, 10.23], [-5.34, 3.78, 10.23], [-5.34, 2.52, 12.01], [-7.12, 3.78, 12.01], [-3.56, 1.26, 12.01], [-7.12, 0.0, 13.79], [-5.34, 1.26, 13.79], [-5.34, 3.78, 13.79], [-5.34, 2.52, 15.57], [-7.12, 3.78, 15.57], [-7.12, 1.26, 15.57], [-7.12, 0.0, 17.36], [-5.34, 1.26, 17.36], [-5.34, 3.78, 17.36], [-5.34, 2.52, 19.14], [-7.12, 3.78, 19.14], [-7.12, 1.26, 19.14], [-7.13, 0.02, 20.91], [-5.36, 1.27, 20.84], [-5.33, 3.8, 20.94], [-5.34, 2.6, 22.61], [-7.14, 3.74, 22.7], [-6.98, 1.21, 22.79], [-7.14, 4.73, 24.54], [-5.74, 1.17, 25.2], [-5.21, 3.84, 24.26], [-14.25, 5.03, 6.88], [-1.78, 1.21, 6.62], [-1.78, 3.82, 6.62], [-1.78, 2.52, 8.27], [-14.25, 3.76, 8.44], [-3.56, 1.26, 8.45], [-3.56, 0.0, 10.3], [-1.78, 1.26, 10.23], [-1.78, 3.78, 10.23], [-1.78, 2.52, 12.01], [-3.56, 3.78, 12.01], [0.0, 1.26, 12.01], [-3.56, 0.0, 13.79], [-1.78, 1.26, 13.79], [-1.78, 3.78, 13.79], [-1.78, 2.52, 15.57], [-3.56, 3.78, 15.57], [-3.56, 1.26, 15.57], [-3.56, 0.0, 17.36], [-1.78, 1.26, 17.36], [-1.78, 3.78, 17.36], [-1.78, 2.52, 19.14], [-3.56, 3.78, 19.14], [-3.56, 1.26, 19.14], [-3.52, 0.05, 20.88], [-1.93, 1.44, 21.0], [-1.71, 3.94, 20.86], [-1.7, 2.59, 22.85], [-3.44, 3.74, 22.59], [-3.85, 1.17, 22.82], [-3.51, 4.95, 24.31], [-1.89, 1.31, 24.43], [-1.83, 3.88, 24.54], [-10.69, 5.03, 6.88], [-12.47, 1.21, 6.62], [-12.47, 3.82, 6.62], [-12.47, 2.52, 8.27], [-10.69, 3.76, 8.44], [-14.25, 1.26, 8.45], [-0.0, 0.0, 10.3], [-12.47, 1.26, 10.23], [-12.47, 3.78, 10.23], [-12.47, 2.52, 12.01], [0.0, 3.78, 12.01], [-10.69, 1.26, 12.01], [0.0, 0.0, 13.79], [-12.47, 1.26, 13.79], [-12.47, 3.78, 13.79], [-12.47, 2.52, 15.57], [0.0, 3.78, 15.57], [0.0, 1.26, 15.57], [0.0, 0.0, 17.36], [-12.47, 1.26, 17.36], [-12.47, 3.78, 17.36], [-12.47, 2.52, 19.14], [0.0, 3.78, 19.14], [0.0, 1.26, 19.14], [-14.2, 5.0, 20.91], [-12.43, 1.3, 20.98], [-12.48, 3.82, 20.84], [-12.47, 2.41, 22.75], [-14.17, 3.78, 22.75], [-0.06, 1.28, 22.65], [-0.13, 0.16, 24.43], [-12.38, 1.04, 24.23], [-13.07, 3.63, 25.11], [-6.8, 1.01, 43.78], [-7.24, 4.59, 43.23], [-8.81, 4.02, 43.22], [-10.03, 4.18, 43.15], [-4.09, 1.73, 43.06], [-5.8, 1.8, 42.71], [-6.13, 3.52, 42.46], [-6.02, 1.0, 41.13], [-5.6, 4.33, 40.97], [-3.93, 4.14, 40.69], [-9.86, 1.66, 40.48], [-8.66, 1.65, 40.29], [-6.98, 1.81, 39.94], [-6.58, 3.51, 39.77], [-6.57, 1.0, 38.46], [-6.96, 4.33, 38.28], [-8.65, 4.28, 37.93], [-9.84, 4.15, 37.77], [-3.91, 1.45, 37.62], [-5.56, 1.79, 37.28], [-5.96, 3.5, 37.11], [-5.96, 0.98, 35.78], [-5.56, 4.31, 35.61], [-3.9, 3.98, 35.27], [-9.84, 1.63, 35.11], [-8.65, 1.76, 34.95], [-6.96, 1.82, 34.61], [-6.57, 3.52, 34.43], [-6.57, 1.0, 33.12], [-6.96, 4.33, 32.95], [-8.65, 4.28, 32.6], [-9.84, 4.15, 32.43], [-3.91, 1.45, 32.28], [-5.56, 1.79, 31.94], [-5.96, 3.5, 31.77], [-5.99, 1.01, 30.44], [-5.59, 4.34, 30.28], [-3.94, 4.13, 29.9], [-9.88, 1.65, 29.81], [-8.67, 1.72, 29.77], [-7.02, 1.86, 29.31], [-6.63, 3.57, 29.13], [-6.74, 1.07, 27.77], [-7.2, 4.42, 27.73], [-9.0, 4.42, 27.74], [-10.08, 4.48, 27.25], [-4.18, 2.27, 27.02], [-5.86, 2.07, 26.57], [-6.72, 3.57, 26.36], [-13.93, 3.52, 43.78], [-0.12, 2.07, 43.23], [-1.69, 1.5, 43.22], [-2.9, 1.66, 43.15], [-11.22, 4.25, 43.06], [-12.92, 4.32, 42.71], [-13.25, 1.0, 42.46], [-13.14, 3.52, 41.13], [-12.73, 1.81, 40.97], [-11.05, 1.62, 40.69], [-2.73, 4.18, 40.48], [-1.54, 4.17, 40.29], [-14.11, 4.33, 39.94], [-13.7, 0.99, 39.77], [-13.7, 3.51, 38.46], [-14.09, 1.81, 38.28], [-1.52, 1.76, 37.93], [-2.71, 1.64, 37.77], [-11.03, 3.97, 37.62], [-12.69, 4.31, 37.28], [-13.09, 0.98, 37.11], [-13.09, 3.5, 35.78], [-12.69, 1.79, 35.61], [-11.03, 1.46, 35.27], [-2.71, 4.15, 35.11], [-1.52, 4.28, 34.95], [-14.09, 4.33, 34.61], [-13.69, 1.0, 34.43], [-13.7, 3.51, 33.12], [-14.09, 1.81, 32.95], [-1.52, 1.76, 32.6], [-2.71, 1.64, 32.43], [-11.03, 3.97, 32.28], [-12.69, 4.31, 31.94], [-13.09, 0.98, 31.77], [-13.1, 3.47, 30.46], [-12.74, 1.76, 30.25], [-11.09, 1.54, 29.84], [-2.74, 4.13, 29.79], [-1.53, 4.09, 29.68], [-14.12, 4.24, 29.29], [-13.77, 0.91, 29.12], [-13.72, 3.32, 27.83], [-0.13, 1.69, 27.67], [-1.87, 1.83, 27.64], [-3.02, 2.04, 27.33], [-11.17, 4.59, 26.63], [-12.96, 4.27, 26.61], [-13.89, 0.66, 26.43]], "largest_force_eV_per_A": 0.035}, "run_times": ["structure search with the learned potential PET-MAD and D3 (230 atoms): 805 s on 16 vCPUs (AMD EPYC).", "r²SCAN+rVV10 potentials and edges of a bulk crystal in our DFT code, 2 runs (3 to 14 atoms): 5 to 7 s each on 16 vCPUs (AMD EPYC, Intel Xeon).", "HSE06 band edges of a bulk crystal in our DFT code, 2 runs (3 to 14 atoms): 8 to 16 s each on 16 vCPUs (AMD EPYC, Intel Xeon).", "r²SCAN+rVV10 relaxation of a slab in our DFT code, 3 runs (98 to 230 atoms): 128 to 2,213 s each on 16 vCPUs (Intel Xeon).", "r²SCAN+rVV10 single point of a slab in our DFT code, 3 runs (98 to 230 atoms): 48 to 440 s each on 16 vCPUs (Intel Xeon)."]}